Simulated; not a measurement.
{"step": "H2O* + I* → HI* + OH*", "face": "Mo(111)", "method": "r²SCAN+rVV10 single points in two plane-wave PAW programs, our DFT code and VASP 6.6.1 (at 600 eV, mostly on its GW or hard potentials, with real-space projectors and from a rough start in RPBE), on a saddle and the minima on its two sides, as rev-vdW-DF2 made them from a learned potential's path. They share the slab of 84 atoms, the k-mesh and the smearing. Both values are without spin, so that they can be compared. rev-vdW-DF2 found no moment at the saddle, though r²SCAN may have a lower, magnetic state. The minima needn't be the lowest states of the reactants and products, and a star marks what is adsorbed. This tests the programs, and says nothing of the functional's own error.", "bonded": {"before": "O to 1 Mo; I to 3 Mo", "top": "O to 2 Mo; I to 1 Mo", "after": "O to 2 Mo; I to 2 Mo"}, "top_above_the_minimum_before_it_eV": {"our DFT code": 1.727, "VASP": 1.711, "difference": "0.016 eV, 0.9% of their mean size"}, "top_above_the_minimum_after_it_eV": {"our DFT code": 0.043, "VASP": 0.037, "difference": "0.006 eV, of values near zero"}, "run_times": ["r²SCAN+rVV10 single point on a slab in our DFT code, with a search for lower electronic states, 3 runs (88 atoms): 265 to 641 s each on 16 vCPUs (AMD EPYC)."]}